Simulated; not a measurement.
{"title": "Diffusion of Cd through Ta₄N₅, as an interstitial", "series": ["Cd in conducting nitrides, between the sites", "Guests in Ta₄N₅, between the sites"], "method": "Plane-wave PAW DFT in our DFT code, in a neutral periodic cell of the ideal crystal, of fixed size, at 0 K, with no zero-point energy or spin–orbit coupling. The learned potentials PET-MAD-S 1.6 and PET-OMat-S 1.0 proposed starting structures, and give none of the values. r²SCAN relaxed them with quicker settings: a 2×2×2 k-mesh, a smearing of 0.2 eV, coarser grids, larger cores for a host's late metals, and plane waves that fade out around 390 eV. r²SCAN's energies are single points at those structures, on a 5×5×5 mesh (interpolated from a coarser one) with that cutoff at 510 eV and a search for lower electronic and magnetic states, and are extrapolated from a smearing of 0.1 eV to none. PBEsol, RPBE and optB86b-vdW gave single points on the coarse mesh, with spin only where r²SCAN has moments and with those structures stretched to each one's own lattice, and take r²SCAN's correction for the mesh. Tantalum has 13 valence electrons.", "search": "As the barrier was high, each potential first led a narrow search of its own. Since a low form had been set aside, a wider search let a displaced atom go about 6.2 Å from the guest, in place of 4.7. That one is kept, and with the quicker settings its highest saddle lay 1.29 eV lower in r²SCAN. In it the potential found 39 forms and tried 145 paths between them. Over all the searches, r²SCAN made 75 relaxations, screened the saddles that could matter by single points, and made 37 climbing-image elastic bands, from bent starts. No saddle's vibrations were calculated. The search lets the guest push out a host atom that stays near, but adds no other defect to the ideal crystal. This is diffusion through the perfect lattice, while in a real film grain boundaries are often much faster.", "definitions": "The migration barrier is the highest saddle of the lowest path found on which the guest can travel without end, over the defect's lowest form. The highest saddle over the guest's own element is the solution energy plus the barrier. The guest comes from hexagonal close-packed Cd. A relaxation volume is by how much the defect would swell the crystal at a fixed shape (which the bulk modulus also assumes), and directions are on the conventional cell's three axes.", "known_errors": "Interstitials' barriers in compounds haven't been checked against measurements. In tests, a final mesh 1.6 times as dense moved 9 barriers by 0.01 eV on average (0.4% of their size, and 0.03 eV at most), and 21 vacancies' formation energies by 0.03 eV on average (1.4% of their size, and 0.13 eV at most). Cells of twice the size moved 14 barriers by 0.09 eV on average (3.0% of their size, and 0.39 eV at most), and 12 vacancies' formation energies by 0.07 eV on average (2.3% of their size, and 0.29 eV at most). VASP in our DFT code's place moved 7 barriers by 0.01 eV on average (0.3% of their size, and 0.02 eV at most), and 4 vacancies' formation energies by 0.01 eV on average (0.3% of their size, and 0.02 eV at most). The search can miss a lower path or form. Of 53 routes that a test searched again, twice as hard and with other potentials, 4 ended with a saddle or a resting form over 0.1 eV lower, and 2 with one that much higher, by up to 23% of the barrier. ", "host": {"name": "Ta₄N₅", "structure": "rock salt with ordered vacancies on a fifth of the metal sites", "space_group": "I4/m (87)", "r²SCAN lattice constants, Å": [6.864, 6.864, 4.267], "r²SCAN bulk modulus, GPa": 311, "supercell": "135 sites, at least 12.6 Å from their images", "formation energy, eV per atom": {"r²SCAN": -1.26, "PBEsol": -1.26, "RPBE": -0.89, "optB86b-vdW": -1.26}, "r²SCAN mean Bader charges, e": {"Ta": 2.19, "N": -1.75}, "r²SCAN chemical potentials, in eV from the pure elements'": {"Ta-rich": {"Ta": 0.0, "N": -2.27}, "N-rich (where Ta vacancies cost nothing)": {"Ta": -1.96, "N": -0.7}}}, "values": {"migration barrier, eV": {"r²SCAN": 3.77, "PBEsol": 4.37, "RPBE": 3.71, "optB86b-vdW": 4.1}, "solution energy, eV": {"r²SCAN": 4.37, "PBEsol": 4.32, "RPBE": 4.71, "optB86b-vdW": 4.3}, "highest saddle over the guest's own element, eV": {"r²SCAN": 8.14, "PBEsol": 8.69, "RPBE": 8.42, "optB86b-vdW": 8.41}, "directions": "That barrier is for travel along [0 0 1] or any equivalent.", "migration barrier in all three dimensions (an upper bound), eV": {"r²SCAN": 4.88, "PBEsol": 5.41, "RPBE": 4.69, "optB86b-vdW": 5.17}, "agreement": "r²SCAN, PBEsol, RPBE and optB86b-vdW put the migration barrier from 3.71 to 4.37 eV, a spread of 18% of r²SCAN's value."}, "rates": {"about": "Each is log₁₀ of a rate in s⁻¹, as ν exp(−E/kT) with that functional's energy. ν is 4.7 THz, the frequency in a sine-shaped well of the limiting hop's r²SCAN height, length and mass. That leaves out the entropy and the number of equivalent hops, which can add two or more decades, and an error of 0.1 eV is 0.75 decades at 400 °C.", "one interstitial's passages over the highest saddle": {"100 °C": {"r²SCAN": -38.3, "PBEsol": -46.3, "RPBE": -37.5, "optB86b-vdW": -42.7}, "400 °C": {"r²SCAN": -15.6, "PBEsol": -20.0, "RPBE": -15.1, "optB86b-vdW": -18.0}, "800 °C": {"r²SCAN": -5.0, "PBEsol": -7.8, "RPBE": -4.8, "optB86b-vdW": -6.6}}}, "the lowest form, in r²SCAN": {"form": "The guest lies off the sites, 2.13 Å from the nearest.", "guest's nearest atoms' distances, Å": {"N": [2.25, 2.25, 2.28, 2.28, 2.28, 2.28]}, "guest's Bader charge, e": 1.09, "guest's Bader volume, Å³": 11.4, "guest's moment, μB": 0.0, "relaxation volume, Å³": 11.3, "atoms around the guest (x y z from it, Å)": "N 0.00 0.00 2.25; N 0.00 0.00 -2.25; N -2.17 0.67 0.00; N 2.17 -0.67 0.00; N 0.67 2.17 0.00; N -0.67 -2.17 0.00; Ta -1.98 0.76 2.25; Ta 1.98 -0.76 -2.25; Ta -0.76 -1.98 -2.25; Ta 0.76 1.98 2.25; Ta -0.76 -1.98 2.25; Ta 0.76 1.98 -2.25; Ta 1.98 -0.76 2.25; Ta -1.98 0.76 -2.25; Ta 1.55 -2.82 0.00; Ta -2.82 -1.55 0.00; Ta 2.82 1.55 0.00; Ta -1.55 2.82 0.00"}, "the highest saddle, in r²SCAN": {"on a hop in which": "an atom of Ta moves 1.61 Å", "guest's nearest atoms' distances, Å": {"N": [2.18, 2.2, 2.26, 2.28, 2.37, 2.39]}, "guest's Bader charge, e": 1.14, "guest's Bader volume, Å³": 11.8, "guest's moment, μB": 0.0, "relaxation volume, Å³": 19.6, "atoms around the guest (x y z from it, Å)": "N 0.16 0.27 2.16; N -0.65 -2.08 -0.34; N 2.18 -0.54 -0.22; N -2.11 0.79 -0.32; N 0.66 2.27 -0.20; N 0.01 0.14 -2.38; Ta 2.13 -0.80 2.03; Ta -2.26 1.06 1.76; Ta -2.71 -1.41 -0.14; Ta 1.52 -2.69 -0.23; Ta 0.89 2.27 2.04; Ta -0.74 -1.87 -2.49; Ta 1.95 -0.65 -2.46; Ta -1.94 0.88 -2.42; Ta 2.81 1.66 -0.26; Ta -1.52 2.93 -0.24; Ta 0.77 2.14 -2.44; N -2.59 -1.07 2.02"}, "path": {"about": "Energies here are r²SCAN's with the quicker settings, over form A, which is the lowest with the final ones. These hops can be repeated without end, and each round advances the guest by 2.13 Å along [0 0 1] on average.", "forms": {"A": {"energy, eV": 0.0, "form": "The guest lies off the sites, 2.13 Å from the nearest."}, "B": {"energy, eV": 0.63, "form": "The guest is on a site of Ta, 0.05 Å from its centre. An atom of Ta (3.1 Å from the guest) lies off the sites, 2.18 Å from an atom of N."}, "C": {"energy, eV": 0.96, "form": "The guest lies off the sites, 1.98 Å from the nearest. Empty or shared site: Ta (2.8 Å from the guest). An atom of Ta (5.0 Å from the guest) lies off the sites, 2.15 Å from an atom of N."}, "D": {"energy, eV": 3.2, "form": "The guest lies off the sites, 1.9 Å from the nearest. Empty or shared sites: Ta (2.7 Å from the guest), Ta (5.0 Å from the guest). An atom of Ta (3.6 Å from the guest) lies off the sites, 1.91 Å from an atom of N. An atom of Ta (5.0 Å from the guest) lies off the sites, 2.16 Å from an atom of N."}, "E": {"energy, eV": 1.56, "form": "The guest lies off the sites, 2.01 Å from the nearest. Empty or shared sites: Ta (2.8 Å from the guest), Ta (5.1 Å from the guest). An atom of Ta (4.2 Å from the guest) lies off the sites, 1.98 Å from an atom of N. An atom of Ta (4.9 Å from the guest) lies off the sites, 2.05 Å from an atom of N."}, "F": {"energy, eV": 1.45, "form": "The guest is on a site of Ta, 0.07 Å from its centre. Empty or shared site: Ta (3.0 Å from the guest). An atom of Ta (3.1 Å from the guest) lies off the sites, 2.13 Å from an atom of N. An atom of Ta (3.1 Å from the guest) lies off the sites, 2.16 Å from an atom of N."}}, "hops": [{"from": "B", "to": "C", "in which": "the guest moves 2.8 Å", "top, eV": 2.14}, {"from": "C", "to": "D", "in which": "an atom of Ta moves 1.7 Å", "top, eV": 3.48}, {"from": "D", "to": "E", "in which": "an atom of Ta moves 1.61 Å", "top, eV": 3.74}, {"from": "E", "to": "F", "in which": "the guest moves 2.72 Å", "top, eV": 2.86}, {"from": "F", "to": "F", "in which": "the guest moves 3.01 Å", "top, eV": 2.93}, {"from": "F", "to": "E", "in which": "the guest moves 2.72 Å", "top, eV": 2.86}, {"from": "E", "to": "D", "in which": "an atom of Ta moves 1.61 Å", "top, eV": 3.74}, {"from": "D", "to": "C", "in which": "an atom of Ta moves 1.7 Å", "top, eV": 3.48}, {"from": "C", "to": "B", "in which": "the guest moves 2.8 Å", "top, eV": 2.14}]}, "run_times": ["r²SCAN relaxation of the perfect supercell, in our DFT code (135 atoms): 188 s on 16 vCPUs (AMD EPYC).", "r²SCAN single points at the full cutoff, on the fine mesh with a search for lower electronic states, and on the coarse mesh, in our DFT code (135 atoms): 647 s on 16 vCPUs (AMD EPYC).", "single points in PBEsol, RPBE, optB86b-vdW, in our DFT code (135 atoms): 196 s on 8 vCPUs (AMD EPYC).", "relaxations of a reference crystal or molecule in each functional, in our DFT code, 8 runs (1 to 9 atoms): 5 to 170 s each on 8 vCPUs (AMD EPYC).", "a search for forms and paths with the learned potential PET-MAD-S 1.6, which only proposes structures, 2 runs (136 atoms): 3,243 to 5,652 s each on 8 vCPUs (AMD EPYC).", "a stretch of the search for the lowest path, which is many r²SCAN relaxations and elastic bands, in our DFT code, 3 runs (136 atoms): 275 to 476 s each on one H100.", "a search for forms and paths with the learned potential PET-OMat-S 1.0, which only proposes structures (136 atoms): 1,561 s on 8 vCPUs (AMD EPYC).", "r²SCAN single points at the full cutoff, on the fine mesh with a search for lower electronic states, and on the coarse mesh, in our DFT code, 4 runs (136 atoms): 44 to 76 s each on one H100.", "single points in PBEsol, RPBE, optB86b-vdW, in our DFT code (136 atoms): 27 s on one H100."]}